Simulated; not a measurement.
{"formula": "Hf3Ni8Ga", "space_group": "R3m", "property": "orbital make-up of the electronic states", "method": {"name": "r²SCAN, with Löwdin's projections of the states", "program": "our DFT code", "known_error": "In our tests on 61 crystals, our DFT code and VASP agreed within 0.05 eV on a centre and 1 point on a share nine times in ten, but another choice of orbitals often changes a share by 10 to 60% of itself, and typically moves a centre by 0.1 eV, or by 0.3 for an early metal's d and 0.7 for a metal's p."}, "notes": ["Our DFT code projects the states on free atoms' orbitals, made orthogonal by Löwdin's method, and our own script averages over energy, so counts and shares are approximate.", "A shell's centre is the mean energy of the middle 80% of its filled states, over all its element's atoms, and its marks are the means around their 10% and 90% points. Its count includes its share of the bonds, so a formally empty shell has one too.", "Energies are from the Fermi level, and states are counted down to −12 eV, or −17 for Hf 5d, Ga 4s and Ga 4p. A shell may have gaps between its marks, so its centre is a mean and needn't be a level. Weight in a distant band can pull a mark far out, and the centre too.", "Densities of states are of both spins, and are converged to about 5%, except beside narrow peaks and in dips. Those at the Fermi level are averaged over about 0.1 eV, so beside a steep edge they take in its tail.", "The rest of the states lies in shells that aren't named, such as most elements' outer s, or in no orbital, as between the atoms. Most metals' empty p shells aren't projected on, so their neighbours' counts and shares take in part of that weight.", "These states are calculated without spin–orbit coupling, which would split Hf 5d."], "caution": "The crystal's structure or ground state is in some doubt; see the notes after the results.", "structure": {"cell": {"a": 4.802, "c": 23.527}, "sites": [["Hf", "3a", 0, 0, 0], ["Hf", "3a", 0, 0, 0.1273], ["Hf", "3a", 0, 0, 0.5137], ["Ni", "3a", 0, 0, 0.3174], ["Ni", "3a", 0, 0, 0.8182], ["Ni", "9b", 0.1656, 0.8344, 0.4021], ["Ni", "9b", 0.1684, 0.8316, 0.9009], ["Ga", "3a", 0, 0, 0.6386]], "relaxed_in": "r²SCAN", "starting_structure": "a guess, made by putting other elements into a known structure and scaling its cell"}, "values": {"filled_shells": {"Hf 5d": {"electrons_per_atom": 3.2, "centre_eV": -2.97, "lower_mark_eV": -5.4, "upper_mark_eV": -0.7}, "Ni 3d": {"electrons_per_atom": 8.8, "centre_eV": -2.24, "lower_mark_eV": -3.9, "upper_mark_eV": -0.8}, "Ga 4s": {"electrons_per_atom": 1.3, "centre_eV": -7.26, "lower_mark_eV": -9.2, "upper_mark_eV": -2.0}, "Ga 4p": {"electrons_per_atom": 2.6, "centre_eV": -3.94, "lower_mark_eV": -6.5, "upper_mark_eV": -1.0}}, "states_at_the_fermi_level_per_eV_per_atom": 0.64, "mean_states_per_eV_per_atom_in_ranges_from_the_fermi_level": {"−1.5 to 0 eV": 1.47, "−0.3 to 0 eV": 0.6, "0 to 0.3 eV": 0.5, "0 to 1.5 eV": 0.73}, "shares_at_the_fermi_level_percent": {"Ni 3d": 62, "Hf 5d": 17, "Ga 4p": 5, "Ga 4s": 1, "the rest": 15}, "states_at_the_fermi_level_per_eV_per_atom_of_its_element": {"Hf 5d": 0.43, "Ni 3d": 0.6, "Ga 4s": 0.051, "Ga 4p": 0.4}}, "ground_state": {"method": "r²SCAN", "program": "our DFT code", "energy_above_hull_meV_per_atom": 75, "magnetic_order": "ferromagnetic", "kind_of_order_is_decided_in_this_method": false}, "notes_on_the_results": {"notes": ["Within 1.5 eV of the Fermi level the density of states, per eV and atom and averaged over about 0.1 eV, is highest (2.76) at −1.35 eV. It stays above half of that from −1.58 to −0.88 eV, which reaches beyond those 1.5 eV. Within 1.5 eV of the Fermi level it is lowest (0.34) at +0.30 eV.", "The remaining notes are on the crystal's structure and ground state.", "The magnetic order is undecided, since the lowest states are too close to rank with confidence. DFT often gives a metal weak moments that the real one lacks, so this one's may not be real."]}, "run_times": {"this_property": ["Our DFT code, r²SCAN single point with density of states (12 atoms, 9×9×9 k-mesh, 16×16×16 k-mesh for the density of states, spin-polarised): 3.6 min on 16 vCPUs (AMD EPYC)."]}}